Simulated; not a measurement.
{"series": "Thermal ALD on TaSi₂(10-12) with SiH4", "what_changes": "the metal's precursor", "about": "These values are gathered from the members' own records, and the series may have further members that aren't given here. A pair of members is compared in the methods that have both. The methods disagree on it if two put it in opposite orders, each by more than any stated margin, and it's otherwise too close to tell if one is within that margin. Signs are counted likewise. A percentage is null where the mean size is within the margin. Agreement between methods doesn't show that they're right.", "quantities": [{"quantity": "the lowest temperature at which the film grows, limited or not, in K", "methods_and_checks": ["Our own mean-field simulations of thermal ALD on one face of the film, every 25 °C from 50 to 650 °C, with rate constants from plane-wave DFT: rev-vdW-DF2's structures and vibrations, and each functional's single points. Doses are 10 Pa of the precursor for 2 s and 100 Pa of each co-reactant for 10 s. optB88-vdW is close kin to rev-vdW-DF2, and RPBE has no dispersion, which can give a molecule a false barrier to landing. The model has only the film's own surface and buries free carbon only where a quantity says so, so it can miss the decomposition that ends a real window. It assumes that by-products never return, so that an uphill cycle can run, that a dose of Si or B limits itself, and that just one layer of a compound film can react in a cycle, and mixes freely. It also assumes that H and a co-reactant's own species don't crowd the precursor's, though in DFT's layers they do. Many windows rest on that, so a note gives rev-vdW-DF2's value with shared crowding where it differs. Each cycle has its own list of steps, whose choice can change a carbon-bearing precursor's growth hundreds of times, and decide whether there is any. A full layer can jam, since a step's products need their whole size in it, which can give a false lack of growth. Growth counts as the film's where it's near its composition, the precursor doesn't go on depositing with its residues, and no one foreign solid stays favoured, with over one atom a nm² of its foreign elements on the face, through all the doses (in unlimited growth, the precursor's) of the last cycle, or of most of the last ones where they swing. One usually is after some dose, so a real film may be impure. Growth doesn't count as self-limited where a longer dose of the precursor, or of a co-reactant with Al or Zn, was found to raise the deposit steeply, to several layers. All four functionals put every checked deposition from a halide, a carbonyl or RuO4 too far uphill, by about half of its enthalpy's mean size, so a lack of growth, or etching, may be false even where they agree. This model missed our pass mark against published processes (70% of each outcome right, and temperatures within 50 K, better than guessing their median and 75% in order). So did an earlier version, whose cases guided its changes. It ran at its own doses, on flat faces, and is fitted to no case, but wasn't built blind to any. Growth counted, self-limited or not, at any temperature that the paper tried, unless one foreign solid stayed favoured. The figures are rev-vdW-DF2's. Its new cases are too few for a pass. Of 6 processes that grew the metal, it grew it in 3, but all of those are just old cases with one more dose. In 6 that grew an oxide or a nitride, it grew no metal, but nothing else either. For 7 precursors, its temperatures of decomposition were a mean 219 K from the published ones (42% of the absolute temperature; +162 K with its sign), or 120 K (23%; +40 K) if their carbon can become graphite, against 85 K for guessing their median. Many of the published ones are only upper bounds, and one is disputed. On the old cases, which are no test of the changes, it grew the metal in 19 of the 24 that did (RPBE in 4, and rev-vdW-DF2 in 2 if every adsorbate crowds every other), and wrongly in 3 of the 11 that didn't. It was off by 78 K (16%; +58 K) in 18 lowest reported temperatures of growth, against 47 K for guessing, and by 267 K (50%; +255 K) in 8 of decomposition, or 126 K (24%; +37 K) with graphite, against 86 K. Temperatures outside 50 to 650 °C count as those ends, and without graphite 9 of the 15 precursors didn't decompose below 650 °C. Most of the processes that grew the metal burn the ligands of Ru, Rh or Ir, and none confirms the model's growth from a chloride, or of a silicide or an aluminide. The model also missed our pass mark on published processes for Co, Cu, Ni, Pt, W and four nitrides, with no silicide or aluminide among them. They were listed beforehand, but the model was then changed after runs on closely related cycles, and a few weren't calculated. In rev-vdW-DF2 it grew the metal in 13 of 15 that did (7 if every adsorbate crowds every other, and 4 in RPBE), though two of those were only a Cu precursor's own decomposition. The count stayed at 13 until more of nitrogen's steps were added, which made it 14, but that came after these results had been seen, so the gain is no test. It grew the metal in just 2 of 12 more that had been set aside as poorer tests. It grew a conducting nitride in 2 of 10 that did, and only from 450 °C. Of 28 that gave an oxide, another nitride or nothing, it wrongly grew the conductor in 11 (4 with that crowding), and nothing in 14. With O₂ or O₃ as the only co-reactant, all 12 processes of Co, Cu, Ni and W really gave oxides, but it gave the metal in 7. It was off by a mean 122 K (23% of the absolute temperature; +89 K with its sign) in 11 lowest reported temperatures of growth, most of all on the nitrides, against 79 K for guessing their median. In 11 temperatures of decomposition, many only bounds and none on Cu or Ni, it was off by 264 K (51%; +264 K), or 135 K (26%; +84 K) with graphite, against 66 K. Those figures count as 650 °C the 2 that didn't grow below that, and the 7 that didn't decompose (1 with graphite)."], "members": [{"member": "Ta((CH3)3CN)(N(CH3)2)3", "note": "None up to 923 K in rev-vdW-DF2, r²SCAN+rVV10, optB88-vdW and RPBE. Any metal from the precursor by itself grows at this compound face's rates, though it would soon cover the face, so such growth may be false. The precursor's carbon has no sink in the model's main runs, so any that stays shuts the face, and limits the growth by assumption. A lack of deposition by the precursor alone, or a window's upper end, is therefore no sign that it's stable. In the other limit, if its carbon can also become graphite with no barrier, which may be too easy, the precursor alone still stops up to 650 °C in rev-vdW-DF2. Other residues, or fragments that don't reach bare C, can still shut the face, so that is no sign of stability either. Near or below the simulated amounts of N* and Si*, DFT's layers rebuild the face or react, so their saturation is unsure, and a real face may go on reacting."}, {"member": "Ta(CH3)3Cl2", "note": "None up to 923 K in rev-vdW-DF2, r²SCAN+rVV10, optB88-vdW and RPBE. The precursor's carbon has no sink in the model's main runs, so any that stays shuts the face, and limits the growth by assumption. A lack of deposition by the precursor alone, or a window's upper end, is therefore no sign that it's stable. In the other limit, if its carbon can also become graphite with no barrier, which may be too easy, the precursor alone first goes on depositing at 300 °C in rev-vdW-DF2. Only bare C atoms and chains become graphite, so any other fragments can jam the face, and delay that by over 100 K. Near or below the simulated amounts of Si*, DFT's layers rebuild the face or react, so their saturation is unsure, and a real face may go on reacting."}, {"member": "Ta(CH3O)5", "note": "None up to 923 K in rev-vdW-DF2, r²SCAN+rVV10, optB88-vdW and RPBE. The cycles already deposit from 748 K in rev-vdW-DF2 (solid SiC), 798 K in r²SCAN+rVV10 (solid SiC) and 873 K in optB88-vdW (solid SiO2), and only the favouring of that solid keeps this from counting. How much of it would form wasn't calculated. Any metal from the precursor by itself grows at this compound face's rates, though it would soon cover the face, so such growth may be false. The precursor's carbon has no sink in the model's main runs, so any that stays shuts the face, and limits the growth by assumption. A lack of deposition by the precursor alone, or a window's upper end, is therefore no sign that it's stable. In the other limit, if its carbon can also become graphite with no barrier, which may be too easy, the precursor alone still stops up to 650 °C in rev-vdW-DF2. Other residues, or fragments that don't reach bare C, can still shut the face, so that is no sign of stability either. Growth counts as self-limited at 575 to 650 °C in rev-vdW-DF2, though it's unlimited at a lower temperature. Only thresholds tell the two apart, so it may still rise in step with the dose. Near or below the simulated amounts of O* and Si*, DFT's layers rebuild the face or react, so their saturation is unsure, and a real face may go on reacting."}, {"member": "Ta(N(CH3)2)5", "note": "None up to 923 K in rev-vdW-DF2, r²SCAN+rVV10, optB88-vdW and RPBE. Any metal from the precursor by itself grows at this compound face's rates, though it would soon cover the face, so such growth may be false. The precursor's carbon has no sink in the model's main runs, so any that stays shuts the face, and limits the growth by assumption. A lack of deposition by the precursor alone, or a window's upper end, is therefore no sign that it's stable. In the other limit, if its carbon can also become graphite with no barrier, which may be too easy, the precursor alone still stops up to 650 °C in rev-vdW-DF2. Other residues, or fragments that don't reach bare C, can still shut the face, so that is no sign of stability either. Near or below the simulated amounts of Si*, DFT's layers rebuild the face or react, so their saturation is unsure, and a real face may go on reacting."}, {"member": "TaBr5", "note": "None up to 923 K in RPBE. With shared crowding, none. That rate is an upper bound, and the pressure can be several powers of ten off, so any etching, onset or end of growth there is unsure. In rev-vdW-DF2 at 375 to 400 °C a dose converts or removes nearly all of the main solid in the one layer within reach, so with a deeper reach it might go on. Near or below the simulated amounts of Si*, DFT's layers rebuild the face or react, so their saturation is unsure, and a real face may go on reacting.", "rev-vdW-DF2": 498.0, "r²SCAN+rVV10": 623.0, "optB88-vdW": 498.0}, {"member": "TaCl5", "note": "None up to 923 K in r²SCAN+rVV10 and RPBE. With shared crowding, none. In rev-vdW-DF2 at 400 °C a dose converts or removes nearly all of the main solid in the one layer within reach, so with a deeper reach it might go on. Near or below the simulated amounts of Si*, DFT's layers rebuild the face or react, so their saturation is unsure, and a real face may go on reacting.", "rev-vdW-DF2": 548.0, "optB88-vdW": 548.0}, {"member": "TaCp(CO)4", "note": "None up to 923 K in rev-vdW-DF2, r²SCAN+rVV10, optB88-vdW and RPBE. The precursor's carbon has no sink in the model's main runs, so any that stays shuts the face, and limits the growth by assumption. A lack of deposition by the precursor alone, or a window's upper end, is therefore no sign that it's stable. In the other limit, if its carbon can also become graphite with no barrier, which may be too easy, the precursor alone still stops up to 650 °C in rev-vdW-DF2. Other residues, or fragments that don't reach bare C, can still shut the face, so that is no sign of stability either. Near or below the simulated amounts of Ta(Cp)* and Si*, DFT's layers rebuild the face or react, so their saturation is unsure, and a real face may go on reacting."}, {"member": "TaF5", "note": "None up to 923 K in RPBE. With shared crowding, none. Near or below the simulated amounts of Si*, DFT's layers rebuild the face or react, so their saturation is unsure, and a real face may go on reacting.", "rev-vdW-DF2": 423.0, "r²SCAN+rVV10": 448.0, "optB88-vdW": 423.0}, {"member": "TaH3Cp2", "note": "None up to 923 K in rev-vdW-DF2, r²SCAN+rVV10, optB88-vdW and RPBE. The cycles already deposit from 923 K in optB88-vdW (solid C), and only the favouring of that solid keeps this from counting. How much of it would form wasn't calculated. The precursor's carbon has no sink in the model's main runs, so any that stays shuts the face, and limits the growth by assumption. A lack of deposition by the precursor alone, or a window's upper end, is therefore no sign that it's stable. In the other limit, if its carbon can also become graphite with no barrier, which may be too easy, the precursor alone still stops up to 650 °C in rev-vdW-DF2. Other residues, or fragments that don't reach bare C, can still shut the face, so that is no sign of stability either. Near or below the simulated amounts of Ta(Cp)* and Si*, DFT's layers rebuild the face or react, so their saturation is unsure, and a real face may go on reacting."}, {"member": "TaI5", "note": "None up to 923 K in rev-vdW-DF2 and r²SCAN+rVV10. Any metal from the precursor by itself grows at this compound face's rates, though it would soon cover the face, so such growth may be false. That rate is an upper bound, and the pressure can be several powers of ten off, so any etching, onset or end of growth there is unsure. In rev-vdW-DF2 TaI5's dose is over 10,000 times its vapour pressure at 50 °C, so it would probably just condense there. The model doesn't let it, so any growth there may be false. Whether the film grows up to 400 °C in rev-vdW-DF2 is reversed if a metal atom can join or leave the film with one halogen, as at a kink. Near or below the simulated amounts of Si*, DFT's layers rebuild the face or react, so their saturation is unsure, and a real face may go on reacting.", "optB88-vdW": 498.0, "RPBE": 623.0}], "agreement": {"margin": 25.0, "all methods but RPBE": {"on_each_member's_sign": {"agree": 3, "disagree": 0}, "on_each_pair's_order": {"agree": 3, "disagree": 0}}, "all methods": {"on_each_member's_sign": {"agree": 4, "disagree": 0}, "on_each_pair's_order": {"agree": 3, "disagree": 0}}, "rev-vdW-DF2 against optB88-vdW": {"on_each_member's_sign": {"agree": 3, "disagree": 0}, "on_each_pair's_order": {"agree": 3, "disagree": 0}, "mean_difference": 0.0, "mean_absolute_difference_as_percent_of_the_mean_size": 0.0, "mean_absolute_difference_in_changes_between_members_as_percent_of_their_mean_size": 0.0}, "r²SCAN+rVV10 against optB88-vdW": {"on_each_member's_sign": {"agree": 2, "disagree": 0}, "on_each_pair's_order": {"agree": 1, "disagree": 0}, "mean_absolute_difference_as_percent_of_the_mean_size": 16.3, "mean_absolute_difference_in_changes_between_members_as_percent_of_their_mean_size": 133.3}}}, {"quantity": "the lowest temperature at which the precursor by itself goes on depositing its metal, or a carbide, nitride, oxide or phosphide of it, in K", "methods_and_checks": ["Our own mean-field simulations of thermal ALD on one face of the film, every 25 °C from 50 to 650 °C, with rate constants from plane-wave DFT: rev-vdW-DF2's structures and vibrations, and each functional's single points. Doses are 10 Pa of the precursor for 2 s and 100 Pa of each co-reactant for 10 s. optB88-vdW is close kin to rev-vdW-DF2, and RPBE has no dispersion, which can give a molecule a false barrier to landing. The model has only the film's own surface and buries free carbon only where a quantity says so, so it can miss the decomposition that ends a real window. It assumes that by-products never return, so that an uphill cycle can run, that a dose of Si or B limits itself, and that just one layer of a compound film can react in a cycle, and mixes freely. It also assumes that H and a co-reactant's own species don't crowd the precursor's, though in DFT's layers they do. Many windows rest on that, so a note gives rev-vdW-DF2's value with shared crowding where it differs. Each cycle has its own list of steps, whose choice can change a carbon-bearing precursor's growth hundreds of times, and decide whether there is any. A full layer can jam, since a step's products need their whole size in it, which can give a false lack of growth. Growth counts as the film's where it's near its composition, the precursor doesn't go on depositing with its residues, and no one foreign solid stays favoured, with over one atom a nm² of its foreign elements on the face, through all the doses (in unlimited growth, the precursor's) of the last cycle, or of most of the last ones where they swing. One usually is after some dose, so a real film may be impure. Growth doesn't count as self-limited where a longer dose of the precursor, or of a co-reactant with Al or Zn, was found to raise the deposit steeply, to several layers. All four functionals put every checked deposition from a halide, a carbonyl or RuO4 too far uphill, by about half of its enthalpy's mean size, so a lack of growth, or etching, may be false even where they agree. This model missed our pass mark against published processes (70% of each outcome right, and temperatures within 50 K, better than guessing their median and 75% in order). So did an earlier version, whose cases guided its changes. It ran at its own doses, on flat faces, and is fitted to no case, but wasn't built blind to any. Growth counted, self-limited or not, at any temperature that the paper tried, unless one foreign solid stayed favoured. The figures are rev-vdW-DF2's. Its new cases are too few for a pass. Of 6 processes that grew the metal, it grew it in 3, but all of those are just old cases with one more dose. In 6 that grew an oxide or a nitride, it grew no metal, but nothing else either. For 7 precursors, its temperatures of decomposition were a mean 219 K from the published ones (42% of the absolute temperature; +162 K with its sign), or 120 K (23%; +40 K) if their carbon can become graphite, against 85 K for guessing their median. Many of the published ones are only upper bounds, and one is disputed. On the old cases, which are no test of the changes, it grew the metal in 19 of the 24 that did (RPBE in 4, and rev-vdW-DF2 in 2 if every adsorbate crowds every other), and wrongly in 3 of the 11 that didn't. It was off by 78 K (16%; +58 K) in 18 lowest reported temperatures of growth, against 47 K for guessing, and by 267 K (50%; +255 K) in 8 of decomposition, or 126 K (24%; +37 K) with graphite, against 86 K. Temperatures outside 50 to 650 °C count as those ends, and without graphite 9 of the 15 precursors didn't decompose below 650 °C. Most of the processes that grew the metal burn the ligands of Ru, Rh or Ir, and none confirms the model's growth from a chloride, or of a silicide or an aluminide. The model also missed our pass mark on published processes for Co, Cu, Ni, Pt, W and four nitrides, with no silicide or aluminide among them. They were listed beforehand, but the model was then changed after runs on closely related cycles, and a few weren't calculated. In rev-vdW-DF2 it grew the metal in 13 of 15 that did (7 if every adsorbate crowds every other, and 4 in RPBE), though two of those were only a Cu precursor's own decomposition. The count stayed at 13 until more of nitrogen's steps were added, which made it 14, but that came after these results had been seen, so the gain is no test. It grew the metal in just 2 of 12 more that had been set aside as poorer tests. It grew a conducting nitride in 2 of 10 that did, and only from 450 °C. Of 28 that gave an oxide, another nitride or nothing, it wrongly grew the conductor in 11 (4 with that crowding), and nothing in 14. With O₂ or O₃ as the only co-reactant, all 12 processes of Co, Cu, Ni and W really gave oxides, but it gave the metal in 7. It was off by a mean 122 K (23% of the absolute temperature; +89 K with its sign) in 11 lowest reported temperatures of growth, most of all on the nitrides, against 79 K for guessing their median. In 11 temperatures of decomposition, many only bounds and none on Cu or Ni, it was off by 264 K (51%; +264 K), or 135 K (26%; +84 K) with graphite, against 66 K. Those figures count as 650 °C the 2 that didn't grow below that, and the 7 that didn't decompose (1 with graphite)."], "members": [{"member": "Ta((CH3)3CN)(N(CH3)2)3", "note": "No temperature can be given in rev-vdW-DF2 and RPBE. Any metal from the precursor by itself grows at this compound face's rates, though it would soon cover the face, so such growth may be false. The precursor's carbon has no sink in the model's main runs, so any that stays shuts the face, and limits the growth by assumption. A lack of deposition by the precursor alone, or a window's upper end, is therefore no sign that it's stable. In the other limit, if its carbon can also become graphite with no barrier, which may be too easy, the precursor alone still stops up to 650 °C in rev-vdW-DF2. Other residues, or fragments that don't reach bare C, can still shut the face, so that is no sign of stability either. Near or below the simulated amounts of N*, DFT's layers rebuild the face or react, so their saturation is unsure, and a real face may go on reacting.", "r²SCAN+rVV10": 823.0, "optB88-vdW": 923.0}, {"member": "Ta(CH3)3Cl2", "note": "No temperature can be given in rev-vdW-DF2, r²SCAN+rVV10, optB88-vdW and RPBE. The precursor's carbon has no sink in the model's main runs, so any that stays shuts the face, and limits the growth by assumption. A lack of deposition by the precursor alone, or a window's upper end, is therefore no sign that it's stable. In the other limit, if its carbon can also become graphite with no barrier, which may be too easy, the precursor alone first goes on depositing at 300 °C in rev-vdW-DF2. Only bare C atoms and chains become graphite, so any other fragments can jam the face, and delay that by over 100 K. "}, {"member": "Ta(CH3O)5", "note": "No temperature can be given in r²SCAN+rVV10, optB88-vdW and RPBE. With shared crowding, none. Any metal from the precursor by itself grows at this compound face's rates, though it would soon cover the face, so such growth may be false. The precursor's carbon has no sink in the model's main runs, so any that stays shuts the face, and limits the growth by assumption. A lack of deposition by the precursor alone, or a window's upper end, is therefore no sign that it's stable. In the other limit, if its carbon can also become graphite with no barrier, which may be too easy, the precursor alone still stops up to 650 °C in rev-vdW-DF2. Other residues, or fragments that don't reach bare C, can still shut the face, so that is no sign of stability either. Near or below the simulated amounts of O*, DFT's layers rebuild the face or react, so their saturation is unsure, and a real face may go on reacting.", "rev-vdW-DF2": 773.0}, {"member": "Ta(N(CH3)2)5", "note": "No temperature can be given in rev-vdW-DF2, optB88-vdW and RPBE. Any metal from the precursor by itself grows at this compound face's rates, though it would soon cover the face, so such growth may be false. The precursor's carbon has no sink in the model's main runs, so any that stays shuts the face, and limits the growth by assumption. A lack of deposition by the precursor alone, or a window's upper end, is therefore no sign that it's stable. In the other limit, if its carbon can also become graphite with no barrier, which may be too easy, the precursor alone still stops up to 650 °C in rev-vdW-DF2. Other residues, or fragments that don't reach bare C, can still shut the face, so that is no sign of stability either.", "r²SCAN+rVV10": 898.0}, {"member": "TaBr5", "note": "None up to 923 K in rev-vdW-DF2, r²SCAN+rVV10, optB88-vdW and RPBE. "}, {"member": "TaCl5", "note": "None up to 923 K in rev-vdW-DF2, r²SCAN+rVV10, optB88-vdW and RPBE. "}, {"member": "TaCp(CO)4", "note": "No temperature can be given in rev-vdW-DF2, r²SCAN+rVV10, optB88-vdW and RPBE. The precursor's carbon has no sink in the model's main runs, so any that stays shuts the face, and limits the growth by assumption. A lack of deposition by the precursor alone, or a window's upper end, is therefore no sign that it's stable. In the other limit, if its carbon can also become graphite with no barrier, which may be too easy, the precursor alone still stops up to 650 °C in rev-vdW-DF2. Other residues, or fragments that don't reach bare C, can still shut the face, so that is no sign of stability either. Near or below the simulated amounts of Ta(Cp)*, DFT's layers rebuild the face or react, so their saturation is unsure, and a real face may go on reacting."}, {"member": "TaF5", "note": "None up to 923 K in rev-vdW-DF2, r²SCAN+rVV10, optB88-vdW and RPBE. "}, {"member": "TaH3Cp2", "note": "No temperature can be given in rev-vdW-DF2, r²SCAN+rVV10, optB88-vdW and RPBE. The precursor's carbon has no sink in the model's main runs, so any that stays shuts the face, and limits the growth by assumption. A lack of deposition by the precursor alone, or a window's upper end, is therefore no sign that it's stable. In the other limit, if its carbon can also become graphite with no barrier, which may be too easy, the precursor alone still stops up to 650 °C in rev-vdW-DF2. Other residues, or fragments that don't reach bare C, can still shut the face, so that is no sign of stability either. Near or below the simulated amounts of Ta(Cp)*, DFT's layers rebuild the face or react, so their saturation is unsure, and a real face may go on reacting."}, {"member": "TaI5", "note": "None up to 923 K in rev-vdW-DF2, r²SCAN+rVV10 and optB88-vdW. Any metal from the precursor by itself grows at this compound face's rates, though it would soon cover the face, so such growth may be false. That rate is an upper bound, and the pressure can be several powers of ten off, so any etching, onset or end of growth there is unsure. In rev-vdW-DF2 TaI5's dose is over 10,000 times its vapour pressure at 50 °C, so it would probably just condense there. The model doesn't let it, so any growth there may be false.", "RPBE": 773.0}]}, {"quantity": "the lowest temperature at which one dose of the precursor by itself leaves a C atom a nm² in broken ligands, in K", "methods_and_checks": ["Our own mean-field simulations of thermal ALD on one face of the film, every 25 °C from 50 to 650 °C, with rate constants from plane-wave DFT: rev-vdW-DF2's structures and vibrations, and each functional's single points. Doses are 10 Pa of the precursor for 2 s and 100 Pa of each co-reactant for 10 s. optB88-vdW is close kin to rev-vdW-DF2, and RPBE has no dispersion, which can give a molecule a false barrier to landing. The model has only the film's own surface and buries free carbon only where a quantity says so, so it can miss the decomposition that ends a real window. It assumes that by-products never return, so that an uphill cycle can run, that a dose of Si or B limits itself, and that just one layer of a compound film can react in a cycle, and mixes freely. It also assumes that H and a co-reactant's own species don't crowd the precursor's, though in DFT's layers they do. Many windows rest on that, so a note gives rev-vdW-DF2's value with shared crowding where it differs. Each cycle has its own list of steps, whose choice can change a carbon-bearing precursor's growth hundreds of times, and decide whether there is any. A full layer can jam, since a step's products need their whole size in it, which can give a false lack of growth. Growth counts as the film's where it's near its composition, the precursor doesn't go on depositing with its residues, and no one foreign solid stays favoured, with over one atom a nm² of its foreign elements on the face, through all the doses (in unlimited growth, the precursor's) of the last cycle, or of most of the last ones where they swing. One usually is after some dose, so a real film may be impure. Growth doesn't count as self-limited where a longer dose of the precursor, or of a co-reactant with Al or Zn, was found to raise the deposit steeply, to several layers. All four functionals put every checked deposition from a halide, a carbonyl or RuO4 too far uphill, by about half of its enthalpy's mean size, so a lack of growth, or etching, may be false even where they agree. This model missed our pass mark against published processes (70% of each outcome right, and temperatures within 50 K, better than guessing their median and 75% in order). So did an earlier version, whose cases guided its changes. It ran at its own doses, on flat faces, and is fitted to no case, but wasn't built blind to any. Growth counted, self-limited or not, at any temperature that the paper tried, unless one foreign solid stayed favoured. The figures are rev-vdW-DF2's. Its new cases are too few for a pass. Of 6 processes that grew the metal, it grew it in 3, but all of those are just old cases with one more dose. In 6 that grew an oxide or a nitride, it grew no metal, but nothing else either. For 7 precursors, its temperatures of decomposition were a mean 219 K from the published ones (42% of the absolute temperature; +162 K with its sign), or 120 K (23%; +40 K) if their carbon can become graphite, against 85 K for guessing their median. Many of the published ones are only upper bounds, and one is disputed. On the old cases, which are no test of the changes, it grew the metal in 19 of the 24 that did (RPBE in 4, and rev-vdW-DF2 in 2 if every adsorbate crowds every other), and wrongly in 3 of the 11 that didn't. It was off by 78 K (16%; +58 K) in 18 lowest reported temperatures of growth, against 47 K for guessing, and by 267 K (50%; +255 K) in 8 of decomposition, or 126 K (24%; +37 K) with graphite, against 86 K. Temperatures outside 50 to 650 °C count as those ends, and without graphite 9 of the 15 precursors didn't decompose below 650 °C. Most of the processes that grew the metal burn the ligands of Ru, Rh or Ir, and none confirms the model's growth from a chloride, or of a silicide or an aluminide. The model also missed our pass mark on published processes for Co, Cu, Ni, Pt, W and four nitrides, with no silicide or aluminide among them. They were listed beforehand, but the model was then changed after runs on closely related cycles, and a few weren't calculated. In rev-vdW-DF2 it grew the metal in 13 of 15 that did (7 if every adsorbate crowds every other, and 4 in RPBE), though two of those were only a Cu precursor's own decomposition. The count stayed at 13 until more of nitrogen's steps were added, which made it 14, but that came after these results had been seen, so the gain is no test. It grew the metal in just 2 of 12 more that had been set aside as poorer tests. It grew a conducting nitride in 2 of 10 that did, and only from 450 °C. Of 28 that gave an oxide, another nitride or nothing, it wrongly grew the conductor in 11 (4 with that crowding), and nothing in 14. With O₂ or O₃ as the only co-reactant, all 12 processes of Co, Cu, Ni and W really gave oxides, but it gave the metal in 7. It was off by a mean 122 K (23% of the absolute temperature; +89 K with its sign) in 11 lowest reported temperatures of growth, most of all on the nitrides, against 79 K for guessing their median. In 11 temperatures of decomposition, many only bounds and none on Cu or Ni, it was off by 264 K (51%; +264 K), or 135 K (26%; +84 K) with graphite, against 66 K. Those figures count as 650 °C the 2 that didn't grow below that, and the 7 that didn't decompose (1 with graphite)."], "members": [{"member": "Ta((CH3)3CN)(N(CH3)2)3", "note": "None up to 923 K in RPBE. Perhaps lower in rev-vdW-DF2, r²SCAN+rVV10 and optB88-vdW. With shared crowding, 373 K. Any metal from the precursor by itself grows at this compound face's rates, though it would soon cover the face, so such growth may be false. The precursor's carbon has no sink in the model's main runs, so any that stays shuts the face, and limits the growth by assumption. A lack of deposition by the precursor alone, or a window's upper end, is therefore no sign that it's stable. In the other limit, if its carbon can also become graphite with no barrier, which may be too easy, the precursor alone still stops up to 650 °C in rev-vdW-DF2. Other residues, or fragments that don't reach bare C, can still shut the face, so that is no sign of stability either. Near or below the simulated amounts of N*, DFT's layers rebuild the face or react, so their saturation is unsure, and a real face may go on reacting.", "rev-vdW-DF2": 323.0, "r²SCAN+rVV10": 323.0, "optB88-vdW": 323.0}, {"member": "Ta(CH3)3Cl2", "note": "None up to 923 K in RPBE. Perhaps lower in rev-vdW-DF2, r²SCAN+rVV10 and optB88-vdW. The precursor's carbon has no sink in the model's main runs, so any that stays shuts the face, and limits the growth by assumption. A lack of deposition by the precursor alone, or a window's upper end, is therefore no sign that it's stable. In the other limit, if its carbon can also become graphite with no barrier, which may be too easy, the precursor alone first goes on depositing at 300 °C in rev-vdW-DF2. Only bare C atoms and chains become graphite, so any other fragments can jam the face, and delay that by over 100 K. ", "rev-vdW-DF2": 323.0, "r²SCAN+rVV10": 323.0, "optB88-vdW": 323.0}, {"member": "Ta(CH3O)5", "note": "None up to 923 K in RPBE. Perhaps lower in rev-vdW-DF2 and optB88-vdW. With shared crowding, 423 K. Any metal from the precursor by itself grows at this compound face's rates, though it would soon cover the face, so such growth may be false. The precursor's carbon has no sink in the model's main runs, so any that stays shuts the face, and limits the growth by assumption. A lack of deposition by the precursor alone, or a window's upper end, is therefore no sign that it's stable. In the other limit, if its carbon can also become graphite with no barrier, which may be too easy, the precursor alone still stops up to 650 °C in rev-vdW-DF2. Other residues, or fragments that don't reach bare C, can still shut the face, so that is no sign of stability either. Near or below the simulated amounts of O*, DFT's layers rebuild the face or react, so their saturation is unsure, and a real face may go on reacting.", "rev-vdW-DF2": 323.0, "r²SCAN+rVV10": 348.0, "optB88-vdW": 323.0}, {"member": "Ta(N(CH3)2)5", "note": "None up to 923 K in RPBE. Perhaps lower in rev-vdW-DF2 and r²SCAN+rVV10. Any metal from the precursor by itself grows at this compound face's rates, though it would soon cover the face, so such growth may be false. The precursor's carbon has no sink in the model's main runs, so any that stays shuts the face, and limits the growth by assumption. A lack of deposition by the precursor alone, or a window's upper end, is therefore no sign that it's stable. In the other limit, if its carbon can also become graphite with no barrier, which may be too easy, the precursor alone still stops up to 650 °C in rev-vdW-DF2. Other residues, or fragments that don't reach bare C, can still shut the face, so that is no sign of stability either.", "rev-vdW-DF2": 323.0, "r²SCAN+rVV10": 323.0, "optB88-vdW": 348.0}, {"member": "TaCp(CO)4", "note": "None up to 923 K in RPBE. The precursor's carbon has no sink in the model's main runs, so any that stays shuts the face, and limits the growth by assumption. A lack of deposition by the precursor alone, or a window's upper end, is therefore no sign that it's stable. In the other limit, if its carbon can also become graphite with no barrier, which may be too easy, the precursor alone still stops up to 650 °C in rev-vdW-DF2. Other residues, or fragments that don't reach bare C, can still shut the face, so that is no sign of stability either. Near or below the simulated amounts of Ta(Cp)*, DFT's layers rebuild the face or react, so their saturation is unsure, and a real face may go on reacting.", "rev-vdW-DF2": 548.0, "r²SCAN+rVV10": 598.0, "optB88-vdW": 598.0}, {"member": "TaH3Cp2", "note": "None up to 923 K in RPBE. Perhaps lower in rev-vdW-DF2 and r²SCAN+rVV10. With shared crowding, 348 K. The precursor's carbon has no sink in the model's main runs, so any that stays shuts the face, and limits the growth by assumption. A lack of deposition by the precursor alone, or a window's upper end, is therefore no sign that it's stable. In the other limit, if its carbon can also become graphite with no barrier, which may be too easy, the precursor alone still stops up to 650 °C in rev-vdW-DF2. Other residues, or fragments that don't reach bare C, can still shut the face, so that is no sign of stability either. Near or below the simulated amounts of Ta(Cp)*, DFT's layers rebuild the face or react, so their saturation is unsure, and a real face may go on reacting.", "rev-vdW-DF2": 323.0, "r²SCAN+rVV10": 323.0, "optB88-vdW": 348.0}], "agreement": {"margin": 25.0, "all methods": {"on_each_member's_sign": {"agree": 6, "disagree": 0}, "on_each_pair's_order": {"agree": 5, "disagree": 0, "too_close_to_tell": 10}}, "r²SCAN+rVV10 against rev-vdW-DF2": {"on_each_member's_sign": {"agree": 6, "disagree": 0}, "on_each_pair's_order": {"agree": 5, "disagree": 0, "too_close_to_tell": 10}, "mean_difference": 12.5, "mean_absolute_difference_as_percent_of_the_mean_size": 3.5, "mean_absolute_difference_in_changes_between_members_as_percent_of_their_mean_size": 28.9}, "optB88-vdW against rev-vdW-DF2": {"on_each_member's_sign": {"agree": 6, "disagree": 0}, "on_each_pair's_order": {"agree": 5, "disagree": 0, "too_close_to_tell": 10}, "mean_difference": 16.7, "mean_absolute_difference_as_percent_of_the_mean_size": 4.6, "mean_absolute_difference_in_changes_between_members_as_percent_of_their_mean_size": 31.1}}}, {"quantity": "the lowest temperature at which the precursor by itself goes on depositing if its carbon can also become graphite with no barrier, in K", "methods_and_checks": ["Our own mean-field simulations of thermal ALD on one face of the film, every 25 °C from 50 to 650 °C, with rate constants from plane-wave DFT: rev-vdW-DF2's structures and vibrations, and each functional's single points. Doses are 10 Pa of the precursor for 2 s and 100 Pa of each co-reactant for 10 s. optB88-vdW is close kin to rev-vdW-DF2, and RPBE has no dispersion, which can give a molecule a false barrier to landing. The model has only the film's own surface and buries free carbon only where a quantity says so, so it can miss the decomposition that ends a real window. It assumes that by-products never return, so that an uphill cycle can run, that a dose of Si or B limits itself, and that just one layer of a compound film can react in a cycle, and mixes freely. It also assumes that H and a co-reactant's own species don't crowd the precursor's, though in DFT's layers they do. Many windows rest on that, so a note gives rev-vdW-DF2's value with shared crowding where it differs. Each cycle has its own list of steps, whose choice can change a carbon-bearing precursor's growth hundreds of times, and decide whether there is any. A full layer can jam, since a step's products need their whole size in it, which can give a false lack of growth. Growth counts as the film's where it's near its composition, the precursor doesn't go on depositing with its residues, and no one foreign solid stays favoured, with over one atom a nm² of its foreign elements on the face, through all the doses (in unlimited growth, the precursor's) of the last cycle, or of most of the last ones where they swing. One usually is after some dose, so a real film may be impure. Growth doesn't count as self-limited where a longer dose of the precursor, or of a co-reactant with Al or Zn, was found to raise the deposit steeply, to several layers. All four functionals put every checked deposition from a halide, a carbonyl or RuO4 too far uphill, by about half of its enthalpy's mean size, so a lack of growth, or etching, may be false even where they agree. This model missed our pass mark against published processes (70% of each outcome right, and temperatures within 50 K, better than guessing their median and 75% in order). So did an earlier version, whose cases guided its changes. It ran at its own doses, on flat faces, and is fitted to no case, but wasn't built blind to any. Growth counted, self-limited or not, at any temperature that the paper tried, unless one foreign solid stayed favoured. The figures are rev-vdW-DF2's. Its new cases are too few for a pass. Of 6 processes that grew the metal, it grew it in 3, but all of those are just old cases with one more dose. In 6 that grew an oxide or a nitride, it grew no metal, but nothing else either. For 7 precursors, its temperatures of decomposition were a mean 219 K from the published ones (42% of the absolute temperature; +162 K with its sign), or 120 K (23%; +40 K) if their carbon can become graphite, against 85 K for guessing their median. Many of the published ones are only upper bounds, and one is disputed. On the old cases, which are no test of the changes, it grew the metal in 19 of the 24 that did (RPBE in 4, and rev-vdW-DF2 in 2 if every adsorbate crowds every other), and wrongly in 3 of the 11 that didn't. It was off by 78 K (16%; +58 K) in 18 lowest reported temperatures of growth, against 47 K for guessing, and by 267 K (50%; +255 K) in 8 of decomposition, or 126 K (24%; +37 K) with graphite, against 86 K. Temperatures outside 50 to 650 °C count as those ends, and without graphite 9 of the 15 precursors didn't decompose below 650 °C. Most of the processes that grew the metal burn the ligands of Ru, Rh or Ir, and none confirms the model's growth from a chloride, or of a silicide or an aluminide. The model also missed our pass mark on published processes for Co, Cu, Ni, Pt, W and four nitrides, with no silicide or aluminide among them. They were listed beforehand, but the model was then changed after runs on closely related cycles, and a few weren't calculated. In rev-vdW-DF2 it grew the metal in 13 of 15 that did (7 if every adsorbate crowds every other, and 4 in RPBE), though two of those were only a Cu precursor's own decomposition. The count stayed at 13 until more of nitrogen's steps were added, which made it 14, but that came after these results had been seen, so the gain is no test. It grew the metal in just 2 of 12 more that had been set aside as poorer tests. It grew a conducting nitride in 2 of 10 that did, and only from 450 °C. Of 28 that gave an oxide, another nitride or nothing, it wrongly grew the conductor in 11 (4 with that crowding), and nothing in 14. With O₂ or O₃ as the only co-reactant, all 12 processes of Co, Cu, Ni and W really gave oxides, but it gave the metal in 7. It was off by a mean 122 K (23% of the absolute temperature; +89 K with its sign) in 11 lowest reported temperatures of growth, most of all on the nitrides, against 79 K for guessing their median. In 11 temperatures of decomposition, many only bounds and none on Cu or Ni, it was off by 264 K (51%; +264 K), or 135 K (26%; +84 K) with graphite, against 66 K. Those figures count as 650 °C the 2 that didn't grow below that, and the 7 that didn't decompose (1 with graphite)."], "members": [{"member": "Ta((CH3)3CN)(N(CH3)2)3", "note": "No temperature can be given in rev-vdW-DF2 and RPBE. Any metal from the precursor by itself grows at this compound face's rates, though it would soon cover the face, so such growth may be false. The precursor's carbon has no sink in the model's main runs, so any that stays shuts the face, and limits the growth by assumption. A lack of deposition by the precursor alone, or a window's upper end, is therefore no sign that it's stable. In the other limit, if its carbon can also become graphite with no barrier, which may be too easy, the precursor alone still stops up to 650 °C in rev-vdW-DF2. Other residues, or fragments that don't reach bare C, can still shut the face, so that is no sign of stability either. Near or below the simulated amounts of N*, DFT's layers rebuild the face or react, so their saturation is unsure, and a real face may go on reacting.", "r²SCAN+rVV10": 648.0, "optB88-vdW": 573.0}, {"member": "Ta(CH3)3Cl2", "note": "No temperature can be given in RPBE. The precursor's carbon has no sink in the model's main runs, so any that stays shuts the face, and limits the growth by assumption. A lack of deposition by the precursor alone, or a window's upper end, is therefore no sign that it's stable. In the other limit, if its carbon can also become graphite with no barrier, which may be too easy, the precursor alone first goes on depositing at 300 °C in rev-vdW-DF2. Only bare C atoms and chains become graphite, so any other fragments can jam the face, and delay that by over 100 K. ", "rev-vdW-DF2": 573.0, "r²SCAN+rVV10": 823.0, "optB88-vdW": 598.0}, {"member": "Ta(CH3O)5", "note": "No temperature can be given in rev-vdW-DF2, r²SCAN+rVV10, optB88-vdW and RPBE. Any metal from the precursor by itself grows at this compound face's rates, though it would soon cover the face, so such growth may be false. The precursor's carbon has no sink in the model's main runs, so any that stays shuts the face, and limits the growth by assumption. A lack of deposition by the precursor alone, or a window's upper end, is therefore no sign that it's stable. In the other limit, if its carbon can also become graphite with no barrier, which may be too easy, the precursor alone still stops up to 650 °C in rev-vdW-DF2. Other residues, or fragments that don't reach bare C, can still shut the face, so that is no sign of stability either. Near or below the simulated amounts of O*, DFT's layers rebuild the face or react, so their saturation is unsure, and a real face may go on reacting."}, {"member": "Ta(N(CH3)2)5", "note": "No temperature can be given in rev-vdW-DF2, optB88-vdW and RPBE. Any metal from the precursor by itself grows at this compound face's rates, though it would soon cover the face, so such growth may be false. The precursor's carbon has no sink in the model's main runs, so any that stays shuts the face, and limits the growth by assumption. A lack of deposition by the precursor alone, or a window's upper end, is therefore no sign that it's stable. In the other limit, if its carbon can also become graphite with no barrier, which may be too easy, the precursor alone still stops up to 650 °C in rev-vdW-DF2. Other residues, or fragments that don't reach bare C, can still shut the face, so that is no sign of stability either.", "r²SCAN+rVV10": 898.0}, {"member": "TaCp(CO)4", "note": "No temperature can be given in rev-vdW-DF2, r²SCAN+rVV10, optB88-vdW and RPBE. The precursor's carbon has no sink in the model's main runs, so any that stays shuts the face, and limits the growth by assumption. A lack of deposition by the precursor alone, or a window's upper end, is therefore no sign that it's stable. In the other limit, if its carbon can also become graphite with no barrier, which may be too easy, the precursor alone still stops up to 650 °C in rev-vdW-DF2. Other residues, or fragments that don't reach bare C, can still shut the face, so that is no sign of stability either. Near or below the simulated amounts of Ta(Cp)*, DFT's layers rebuild the face or react, so their saturation is unsure, and a real face may go on reacting."}, {"member": "TaH3Cp2", "note": "No temperature can be given in rev-vdW-DF2, r²SCAN+rVV10, optB88-vdW and RPBE. The precursor's carbon has no sink in the model's main runs, so any that stays shuts the face, and limits the growth by assumption. A lack of deposition by the precursor alone, or a window's upper end, is therefore no sign that it's stable. In the other limit, if its carbon can also become graphite with no barrier, which may be too easy, the precursor alone still stops up to 650 °C in rev-vdW-DF2. Other residues, or fragments that don't reach bare C, can still shut the face, so that is no sign of stability either. Near or below the simulated amounts of Ta(Cp)*, DFT's layers rebuild the face or react, so their saturation is unsure, and a real face may go on reacting."}], "agreement": {"margin": 25.0, "all methods": {"on_each_member's_sign": {"agree": 2, "disagree": 0}, "on_each_pair's_order": {"agree": 0, "disagree": 0, "too_close_to_tell": 1}}, "optB88-vdW against r²SCAN+rVV10": {"on_each_member's_sign": {"agree": 2, "disagree": 0}, "on_each_pair's_order": {"agree": 0, "disagree": 0, "too_close_to_tell": 1}, "mean_absolute_difference_as_percent_of_the_mean_size": 20.4, "mean_absolute_difference_in_changes_between_members_as_percent_of_their_mean_size": 85.7}}}, {"quantity": "the width of the film's window of self-limited growth up to 400 °C, in K (25 for each temperature in it)", "methods_and_checks": ["Our own mean-field simulations of thermal ALD on one face of the film, every 25 °C from 50 to 650 °C, with rate constants from plane-wave DFT: rev-vdW-DF2's structures and vibrations, and each functional's single points. Doses are 10 Pa of the precursor for 2 s and 100 Pa of each co-reactant for 10 s. optB88-vdW is close kin to rev-vdW-DF2, and RPBE has no dispersion, which can give a molecule a false barrier to landing. The model has only the film's own surface and buries free carbon only where a quantity says so, so it can miss the decomposition that ends a real window. It assumes that by-products never return, so that an uphill cycle can run, that a dose of Si or B limits itself, and that just one layer of a compound film can react in a cycle, and mixes freely. It also assumes that H and a co-reactant's own species don't crowd the precursor's, though in DFT's layers they do. Many windows rest on that, so a note gives rev-vdW-DF2's value with shared crowding where it differs. Each cycle has its own list of steps, whose choice can change a carbon-bearing precursor's growth hundreds of times, and decide whether there is any. A full layer can jam, since a step's products need their whole size in it, which can give a false lack of growth. Growth counts as the film's where it's near its composition, the precursor doesn't go on depositing with its residues, and no one foreign solid stays favoured, with over one atom a nm² of its foreign elements on the face, through all the doses (in unlimited growth, the precursor's) of the last cycle, or of most of the last ones where they swing. One usually is after some dose, so a real film may be impure. Growth doesn't count as self-limited where a longer dose of the precursor, or of a co-reactant with Al or Zn, was found to raise the deposit steeply, to several layers. All four functionals put every checked deposition from a halide, a carbonyl or RuO4 too far uphill, by about half of its enthalpy's mean size, so a lack of growth, or etching, may be false even where they agree. This model missed our pass mark against published processes (70% of each outcome right, and temperatures within 50 K, better than guessing their median and 75% in order). So did an earlier version, whose cases guided its changes. It ran at its own doses, on flat faces, and is fitted to no case, but wasn't built blind to any. Growth counted, self-limited or not, at any temperature that the paper tried, unless one foreign solid stayed favoured. The figures are rev-vdW-DF2's. Its new cases are too few for a pass. Of 6 processes that grew the metal, it grew it in 3, but all of those are just old cases with one more dose. In 6 that grew an oxide or a nitride, it grew no metal, but nothing else either. For 7 precursors, its temperatures of decomposition were a mean 219 K from the published ones (42% of the absolute temperature; +162 K with its sign), or 120 K (23%; +40 K) if their carbon can become graphite, against 85 K for guessing their median. Many of the published ones are only upper bounds, and one is disputed. On the old cases, which are no test of the changes, it grew the metal in 19 of the 24 that did (RPBE in 4, and rev-vdW-DF2 in 2 if every adsorbate crowds every other), and wrongly in 3 of the 11 that didn't. It was off by 78 K (16%; +58 K) in 18 lowest reported temperatures of growth, against 47 K for guessing, and by 267 K (50%; +255 K) in 8 of decomposition, or 126 K (24%; +37 K) with graphite, against 86 K. Temperatures outside 50 to 650 °C count as those ends, and without graphite 9 of the 15 precursors didn't decompose below 650 °C. Most of the processes that grew the metal burn the ligands of Ru, Rh or Ir, and none confirms the model's growth from a chloride, or of a silicide or an aluminide. The model also missed our pass mark on published processes for Co, Cu, Ni, Pt, W and four nitrides, with no silicide or aluminide among them. They were listed beforehand, but the model was then changed after runs on closely related cycles, and a few weren't calculated. In rev-vdW-DF2 it grew the metal in 13 of 15 that did (7 if every adsorbate crowds every other, and 4 in RPBE), though two of those were only a Cu precursor's own decomposition. The count stayed at 13 until more of nitrogen's steps were added, which made it 14, but that came after these results had been seen, so the gain is no test. It grew the metal in just 2 of 12 more that had been set aside as poorer tests. It grew a conducting nitride in 2 of 10 that did, and only from 450 °C. Of 28 that gave an oxide, another nitride or nothing, it wrongly grew the conductor in 11 (4 with that crowding), and nothing in 14. With O₂ or O₃ as the only co-reactant, all 12 processes of Co, Cu, Ni and W really gave oxides, but it gave the metal in 7. It was off by a mean 122 K (23% of the absolute temperature; +89 K with its sign) in 11 lowest reported temperatures of growth, most of all on the nitrides, against 79 K for guessing their median. In 11 temperatures of decomposition, many only bounds and none on Cu or Ni, it was off by 264 K (51%; +264 K), or 135 K (26%; +84 K) with graphite, against 66 K. Those figures count as 650 °C the 2 that didn't grow below that, and the 7 that didn't decompose (1 with graphite)."], "members": [{"member": "Ta((CH3)3CN)(N(CH3)2)3", "note": "Any metal from the precursor by itself grows at this compound face's rates, though it would soon cover the face, so such growth may be false. The precursor's carbon has no sink in the model's main runs, so any that stays shuts the face, and limits the growth by assumption. A lack of deposition by the precursor alone, or a window's upper end, is therefore no sign that it's stable. In the other limit, if its carbon can also become graphite with no barrier, which may be too easy, the precursor alone still stops up to 650 °C in rev-vdW-DF2. Other residues, or fragments that don't reach bare C, can still shut the face, so that is no sign of stability either. Near or below the simulated amounts of N* and Si*, DFT's layers rebuild the face or react, so their saturation is unsure, and a real face may go on reacting.", "rev-vdW-DF2": 0.0, "r²SCAN+rVV10": 0.0, "optB88-vdW": 0.0, "RPBE": 0.0}, {"member": "Ta(CH3)3Cl2", "note": "The precursor's carbon has no sink in the model's main runs, so any that stays shuts the face, and limits the growth by assumption. A lack of deposition by the precursor alone, or a window's upper end, is therefore no sign that it's stable. In the other limit, if its carbon can also become graphite with no barrier, which may be too easy, the precursor alone first goes on depositing at 300 °C in rev-vdW-DF2. Only bare C atoms and chains become graphite, so any other fragments can jam the face, and delay that by over 100 K. Near or below the simulated amounts of Si*, DFT's layers rebuild the face or react, so their saturation is unsure, and a real face may go on reacting.", "rev-vdW-DF2": 0.0, "r²SCAN+rVV10": 0.0, "optB88-vdW": 0.0, "RPBE": 0.0}, {"member": "Ta(CH3O)5", "note": "Any metal from the precursor by itself grows at this compound face's rates, though it would soon cover the face, so such growth may be false. The precursor's carbon has no sink in the model's main runs, so any that stays shuts the face, and limits the growth by assumption. A lack of deposition by the precursor alone, or a window's upper end, is therefore no sign that it's stable. In the other limit, if its carbon can also become graphite with no barrier, which may be too easy, the precursor alone still stops up to 650 °C in rev-vdW-DF2. Other residues, or fragments that don't reach bare C, can still shut the face, so that is no sign of stability either. Growth counts as self-limited at 575 to 650 °C in rev-vdW-DF2, though it's unlimited at a lower temperature. Only thresholds tell the two apart, so it may still rise in step with the dose. Near or below the simulated amounts of O* and Si*, DFT's layers rebuild the face or react, so their saturation is unsure, and a real face may go on reacting.", "rev-vdW-DF2": 0.0, "r²SCAN+rVV10": 0.0, "optB88-vdW": 0.0, "RPBE": 0.0}, {"member": "Ta(N(CH3)2)5", "note": "Any metal from the precursor by itself grows at this compound face's rates, though it would soon cover the face, so such growth may be false. The precursor's carbon has no sink in the model's main runs, so any that stays shuts the face, and limits the growth by assumption. A lack of deposition by the precursor alone, or a window's upper end, is therefore no sign that it's stable. In the other limit, if its carbon can also become graphite with no barrier, which may be too easy, the precursor alone still stops up to 650 °C in rev-vdW-DF2. Other residues, or fragments that don't reach bare C, can still shut the face, so that is no sign of stability either. Near or below the simulated amounts of Si*, DFT's layers rebuild the face or react, so their saturation is unsure, and a real face may go on reacting.", "rev-vdW-DF2": 0.0, "r²SCAN+rVV10": 0.0, "optB88-vdW": 0.0, "RPBE": 0.0}, {"member": "TaBr5", "note": "With shared crowding, 0 K. That rate is an upper bound, and the pressure can be several powers of ten off, so any etching, onset or end of growth there is unsure. In rev-vdW-DF2 at 375 to 400 °C a dose converts or removes nearly all of the main solid in the one layer within reach, so with a deeper reach it might go on. Near or below the simulated amounts of Si*, DFT's layers rebuild the face or react, so their saturation is unsure, and a real face may go on reacting.", "RPBE": 0.0}, {"member": "TaCl5", "note": "With shared crowding, 0 K. In rev-vdW-DF2 at 400 °C a dose converts or removes nearly all of the main solid in the one layer within reach, so with a deeper reach it might go on. Near or below the simulated amounts of Si*, DFT's layers rebuild the face or react, so their saturation is unsure, and a real face may go on reacting.", "r²SCAN+rVV10": 0.0, "RPBE": 0.0}, {"member": "TaCp(CO)4", "note": "The precursor's carbon has no sink in the model's main runs, so any that stays shuts the face, and limits the growth by assumption. A lack of deposition by the precursor alone, or a window's upper end, is therefore no sign that it's stable. In the other limit, if its carbon can also become graphite with no barrier, which may be too easy, the precursor alone still stops up to 650 °C in rev-vdW-DF2. Other residues, or fragments that don't reach bare C, can still shut the face, so that is no sign of stability either. Near or below the simulated amounts of Ta(Cp)* and Si*, DFT's layers rebuild the face or react, so their saturation is unsure, and a real face may go on reacting.", "rev-vdW-DF2": 0.0, "r²SCAN+rVV10": 0.0, "optB88-vdW": 0.0, "RPBE": 0.0}, {"member": "TaF5", "note": "With shared crowding, 0 K. Near or below the simulated amounts of Si*, DFT's layers rebuild the face or react, so their saturation is unsure, and a real face may go on reacting.", "RPBE": 0.0}, {"member": "TaH3Cp2", "note": "The precursor's carbon has no sink in the model's main runs, so any that stays shuts the face, and limits the growth by assumption. A lack of deposition by the precursor alone, or a window's upper end, is therefore no sign that it's stable. In the other limit, if its carbon can also become graphite with no barrier, which may be too easy, the precursor alone still stops up to 650 °C in rev-vdW-DF2. Other residues, or fragments that don't reach bare C, can still shut the face, so that is no sign of stability either. Near or below the simulated amounts of Ta(Cp)* and Si*, DFT's layers rebuild the face or react, so their saturation is unsure, and a real face may go on reacting.", "rev-vdW-DF2": 0.0, "r²SCAN+rVV10": 0.0, "optB88-vdW": 0.0, "RPBE": 0.0}, {"member": "TaI5", "note": "Any metal from the precursor by itself grows at this compound face's rates, though it would soon cover the face, so such growth may be false. That rate is an upper bound, and the pressure can be several powers of ten off, so any etching, onset or end of growth there is unsure. In rev-vdW-DF2 TaI5's dose is over 10,000 times its vapour pressure at 50 °C, so it would probably just condense there. The model doesn't let it, so any growth there may be false. Whether the film grows up to 400 °C in rev-vdW-DF2 is reversed if a metal atom can join or leave the film with one halogen, as at a kink. Near or below the simulated amounts of Si*, DFT's layers rebuild the face or react, so their saturation is unsure, and a real face may go on reacting.", "rev-vdW-DF2": 0.0, "r²SCAN+rVV10": 0.0}]}]}